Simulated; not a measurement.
{"material": "P6₃mc ZnO(10-10) on P3₂21 SiO₂(10-10)", "family": "junctions of semiconductors and insulators", "design": {"substrate": "SiO2", "film": "ZnO", "fit": 1}, "method": "One abrupt interface between two stoichiometric slabs in vacuum, at 0 K, with the film strained to the substrate. Indices are on the axes of each space group's standard setting. Each crystal was relaxed beforehand in r²SCAN+rVV10 in VASP. The learned potential PET-MAD ranked its faces and endings, and with D3 chose the arrangement, and but for magnetic metals and some other magnets set the film's thinning and inner displacements and each slab's far face, which DFT holds as they are. r²SCAN+rVV10 in our DFT code (PAW, 480 eV, dipole correction) relaxed up to 6 Å on each side of the interface, and the same atoms of each slab alone, for up to three pairs of endings. The values are those of the pair with the highest work of separation less the cost of its two cuts, which is the potential's less what the bare slabs gain in DFT. That pair's bare substrate is then looked up in a table, made once beforehand, of the slabs that this library's calculations relaxed for the same cut of that face. The lowest in the same cell and on the same k-mesh is taken, unless one on another mesh, or in a smaller cell that tiles this one, is clearly lower. Any with more paired anions is passed over. The table's slab is run as it stands, in this cell and on this k-mesh, and here it's 0.68 J/m² lower than the search's own. So the work of separation, the substrate's bare levels and the dipole are that slab's. The bare film is the search's own, and may not be its lowest. The field that carries the joined cell's band edges to the interface is still fitted with the search's own slab. Band edges are those of the unstrained bulk crystals in HSE06, plus any spin–orbit shift, lined up by the atoms' potentials in each slab's middle, and followed to the interface along any field there. The spin–orbit shifts of ZnO are from r²SCAN in VASP.", "check_against_measurements": {"summary": "The valence offsets were compared with published measurements on 103 pairs, whatever face was measured, and the conduction offsets on 40, many of them derived from measured gaps. They were 0.91 and 0.93 eV off (root mean square). Half of the valence offsets were within 0.38 eV, but 19 missed by over 1 eV, and the worst by 3.9 eV. Sorted afterwards, those with a face that is said to be made neutral by a partly filled plane, or with a warning of a field, did no better than predicting no change, and those with a gap of over 6 eV were about 1.2 eV off. The work and the dipole are unchecked. About a fifth of the library was added after this comparison: most of its magnets, ordered alloys and semimetals, every crystal of over 24 atoms, and those with Pr, Nd or a noble gas.", "properties": {"valence offset": {"bar": "missed, with a mean error in a change of 0.92 eV, against a bar of 0.35 and 1.76 for predicting no change", "least_change_taken_as_resolved": "0.95 eV"}, "conduction offset": {"bar": "missed, with a mean error in a change of 0.70 eV, against a bar of 0.35 and 1.42 for predicting no change", "least_change_taken_as_resolved": "0.95 eV"}}}, "warnings": ["Nothing tests how far the two crystals would react in time, or whether this interface could be grown. Other faces, endings or oxygen contents can give very different values."], "caution": "Some of these results are doubtful; see the notes after them.", "substrate": {"formula": "SiO2", "space_group": "P3_221", "lattice_lengths_A": [4.874, 4.874, 5.383], "face": "(10-10)", "cells_in_the_ending": 1, "outer_planes_before_relaxing": "O, SiO at 0.7 Å, SiO at 1.2 Å, O at 1.9 Å", "on_the_relaxed_bare_face": "each element's outermost atom lies at a depth of 0.0 Å for O and 0.6 Å for Si", "hse06_gap_eV": 7.86, "r2scan_rvv10_gap_without_spin_orbit_coupling_eV": 6.59, "spin_orbit_coupling_included": false, "bare_ionisation_energy_eV": 9.02, "bare_electron_affinity_eV": 1.15}, "film": {"formula": "ZnO", "space_group": "P6_3mc", "lattice_lengths_A": [3.232, 3.232, 5.202], "face": "(10-10)", "cells_in_the_ending": 1, "outer_planes_before_relaxing": "ZnO, ZnO at 0.9 Å, ZnO at 2.8 Å", "on_the_relaxed_bare_face": "each element's outermost atom lies at a depth of 0.0 Å for O and 0.3 Å for Zn", "note": "The lattice lengths are the unstrained crystal's, and the bare levels the strained film's.", "hse06_gap_eV": 2.52, "r2scan_rvv10_gap_without_spin_orbit_coupling_eV": 1.19, "spin_orbit_coupling_included": true, "bare_ionisation_energy_eV": 7.01, "bare_electron_affinity_eV": 4.49}, "fit": "3 cells of ZnO(10-10) on 2 of SiO₂(10-10), with [0001] along [0001], in 52.5 Å² and 186 atoms; the film is strained by +3.5% and +0.5% in the plane and −2.0% along its normal", "values": {"valence_offset_eV": 1.45, "conduction_offset_eV": -3.89, "work_of_separation_J_per_m2": 1.91, "shortest_distance_across_A": 1.67, "interface_dipole_eV": -0.56, "alignment": "straddling (type I), with the lower conduction edge in ZnO and the higher valence edge in ZnO"}, "standard_errors": {}, "definitions": {"valence_offset_eV": "The film's valence edge less the substrate's.", "conduction_offset_eV": "The film's conduction edge less the substrate's.", "work_of_separation_J_per_m2": "The energy to part the interface into two relaxed slabs, with the film still strained.", "shortest_distance_across_A": "The shortest distance between an atom of the substrate and one of the film.", "interface_dipole_eV": "How far joining raises the film's levels against the substrate's, from where a common vacuum level puts them."}, "search": ["the learned potential PET-MAD, with D3's dispersion, relaxed 32 placings of 2 pairs of endings, and has a work of separation of 2.53 J/m² for this one, against its own bare slabs", "SiO₂ ends, before relaxing and in one cell of its face, in O, SiO at 0.7 Å, SiO at 1.2 Å, O at 1.9 Å", "ZnO ends, before relaxing and in one cell of its face, in ZnO, ZnO at 0.9 Å, ZnO at 2.8 Å"], "other_endings": ["with SiO₂ ending in O, Si at 0.6 Å, O at 1.1 Å, O at 1.7 Å, the search's own cells rank 0.21 J/m² behind in the same DFT, and that pair was taken no further"], "bonding": "shortest distance across 1.67 Å (O–Si, the film's atom first); contacts within 1.17 times their covalent radii and 0.7 Å of both atoms' shortest: O–Si 3.8 per nm² at 1.67–1.68 Å, Zn–O 3.8 per nm² at 1.85–1.93 Å", "structure": {"cell_A": [[0.0, 5.383, 0.0], [-9.748, 0.0, 0.0], [0.0, 0.0, 56.0]], "symbols": "O Si O O O Si Si O O O Si O O O Si Si O O O Si O O O Si Si O O O Si O O O Si Si O O O Si O O O Si Si O O O Si O O O Si Si O O O Si O O O Si Si O O O Si O O O Si Si O O O Si O O O Si Si O O O Si O O O Si Si O O Zn O Zn O Zn O Zn O Zn O Zn O Zn O Zn O Zn O Zn O Zn O Zn O Zn O Zn O Zn O Zn O Zn O Zn O Zn O Zn O Zn O Zn O Zn O Zn O Zn O Zn O Zn O Zn O Zn O Zn O Zn O Zn O Zn O Zn O Zn O Zn O Zn O Zn O Zn O Zn O Zn O Zn O Zn O Zn O Zn O Zn O Zn O Zn O", "substrate_atoms": 90, "positions_from_the_learned_potential_A": [[-0.4, 4.51, 6.87], [-4.91, 3.75, 8.12], [-0.74, 2.42, 8.66], [-3.8, 4.2, 9.22], [-2.75, 1.18, 9.81], [-1.28, 1.79, 10.05], [-3.71, 5.38, 10.33], [-0.32, 0.6, 10.56], [-1.31, 2.97, 11.15], [-3.18, 4.76, 11.71], [-2.26, 3.58, 12.31], [-3.2, 2.4, 12.88], [-1.33, 4.19, 13.48], [-0.35, 1.19, 14.05], [-3.74, 1.79, 14.27], [-1.31, 0.0, 14.57], [-2.78, 0.6, 14.8], [-3.77, 2.98, 15.37], [-0.76, 4.78, 15.97], [-4.7, 3.59, 16.53], [-0.76, 2.4, 17.1], [-3.77, 4.19, 17.7], [-2.78, 1.19, 18.27], [-1.31, 1.79, 18.49], [-3.74, 0.0, 18.79], [-0.35, 0.6, 19.02], [-1.33, 2.98, 19.59], [-3.2, 4.78, 20.19], [-2.26, 3.59, 20.75], [-3.2, 2.4, 21.32], [-1.33, 4.19, 21.92], [-0.35, 1.19, 22.49], [-3.74, 1.79, 22.72], [-1.31, 0.01, 22.99], [-2.8, 0.58, 23.2], [-3.82, 2.9, 23.91], [-0.74, 4.8, 24.36], [-4.88, 3.43, 25.03], [-0.95, 2.22, 25.08], [-4.17, 3.92, 26.42], [-2.35, 0.43, 26.39], [-1.32, 1.66, 26.55], [-3.56, 5.19, 27.25], [-9.65, 1.07, 27.22], [-1.8, 2.83, 27.47], [-5.28, 4.51, 6.87], [-0.03, 3.75, 8.12], [-5.61, 2.42, 8.66], [-8.67, 4.2, 9.22], [-7.62, 1.18, 9.81], [-6.15, 1.79, 10.05], [-8.59, 5.38, 10.33], [-5.19, 0.6, 10.56], [-6.19, 2.97, 11.15], [-8.05, 4.76, 11.71], [-7.13, 3.58, 12.31], [-8.07, 2.4, 12.88], [-6.2, 4.19, 13.48], [-5.22, 1.19, 14.05], [-8.62, 1.79, 14.27], [-6.18, 0.0, 14.57], [-7.66, 0.6, 14.8], [-8.64, 2.98, 15.37], [-5.64, 4.78, 15.97], [-9.57, 3.59, 16.53], [-5.64, 2.4, 17.1], [-8.64, 4.19, 17.7], [-7.66, 1.19, 18.27], [-6.18, 1.79, 18.49], [-8.62, 0.0, 18.79], [-5.22, 0.6, 19.02], [-6.2, 2.98, 19.59], [-8.07, 4.78, 20.19], [-7.14, 3.59, 20.75], [-8.07, 2.4, 21.32], [-6.2, 4.19, 21.92], [-5.22, 1.19, 22.49], [-8.62, 1.79, 22.72], [-6.17, 5.37, 23.03], [-7.65, 0.6, 23.24], [-8.61, 3.0, 23.8], [-5.65, 4.71, 24.4], [-9.72, 3.49, 24.86], [-5.87, 2.19, 25.41], [-9.11, 3.9, 26.3], [-7.21, 0.16, 26.74], [-6.21, 1.44, 26.83], [-8.68, 5.12, 27.25], [-4.75, 0.92, 27.4], [-6.96, 2.48, 27.79], [-9.15, 0.26, 48.84], [-9.15, 2.08, 49.13], [-1.03, 2.77, 48.4], [-1.03, 4.76, 48.3], [-1.03, 0.1, 46.39], [-1.03, 2.07, 46.45], [-9.15, 2.76, 45.59], [-9.15, 4.75, 45.57], [-9.15, 0.08, 43.72], [-9.15, 2.07, 43.71], [-1.03, 2.77, 42.82], [-1.03, 4.76, 42.83], [-1.03, 0.08, 40.98], [-1.03, 2.07, 40.97], [-9.15, 2.77, 40.08], [-9.15, 4.76, 40.09], [-9.15, 0.08, 38.24], [-9.15, 2.07, 38.23], [-1.03, 2.77, 37.34], [-1.03, 4.76, 37.35], [-1.03, 0.08, 35.5], [-1.03, 2.07, 35.49], [-9.15, 2.77, 34.6], [-9.15, 4.76, 34.61], [-9.23, 0.06, 32.74], [-9.22, 2.04, 32.8], [-7.57, 2.76, 31.99], [-7.59, 4.72, 31.99], [-1.02, 0.04, 29.78], [-0.91, 2.0, 29.92], [-8.94, 2.53, 28.86], [-8.95, 4.62, 28.82], [-2.65, 0.26, 48.84], [-2.65, 2.08, 49.13], [-4.28, 2.77, 48.4], [-4.28, 4.76, 48.3], [-4.28, 0.1, 46.39], [-4.28, 2.07, 46.45], [-2.65, 2.76, 45.59], [-2.65, 4.75, 45.57], [-2.65, 0.08, 43.72], [-2.65, 2.07, 43.71], [-4.27, 2.77, 42.82], [-4.27, 4.76, 42.83], [-4.27, 0.08, 40.98], [-4.27, 2.07, 40.97], [-2.65, 2.77, 40.08], [-2.65, 4.76, 40.09], [-2.65, 0.08, 38.24], [-2.65, 2.07, 38.23], [-4.27, 2.77, 37.34], [-4.27, 4.76, 37.35], [-4.27, 0.08, 35.5], [-4.27, 2.07, 35.49], [-2.65, 2.77, 34.6], [-2.65, 4.76, 34.61], [-2.58, 0.09, 32.75], [-2.59, 2.08, 32.74], [-0.99, 2.72, 31.75], [-1.04, 4.74, 31.63], [-4.36, 0.18, 30.11], [-4.2, 2.15, 30.07], [-2.66, 2.74, 29.11], [-2.95, 4.9, 28.79], [-5.9, 0.26, 48.84], [-5.9, 2.08, 49.13], [-7.52, 2.77, 48.4], [-7.53, 4.76, 48.3], [-7.53, 0.1, 46.39], [-7.53, 2.07, 46.45], [-5.9, 2.76, 45.59], [-5.9, 4.75, 45.57], [-5.9, 0.08, 43.72], [-5.9, 2.07, 43.71], [-7.52, 2.77, 42.82], [-7.52, 4.76, 42.83], [-7.52, 0.08, 40.98], [-7.52, 2.07, 40.97], [-5.9, 2.77, 40.08], [-5.9, 4.76, 40.09], [-5.9, 0.08, 38.24], [-5.9, 2.07, 38.23], [-7.52, 2.77, 37.34], [-7.52, 4.76, 37.35], [-7.52, 0.08, 35.5], [-7.52, 2.07, 35.49], [-5.9, 2.77, 34.6], [-5.9, 4.76, 34.61], [-5.9, 0.07, 32.76], [-5.87, 2.07, 32.76], [-4.24, 2.82, 31.93], [-4.22, 4.8, 31.94], [-7.5, 0.05, 30.15], [-7.65, 1.98, 30.24], [-5.97, 2.83, 29.41], [-5.91, 4.7, 29.52]], "relaxed_positions_A": [[-0.4, 4.51, 6.87], [-4.91, 3.75, 8.12], [-0.74, 2.42, 8.66], [-3.8, 4.2, 9.22], [-2.75, 1.18, 9.81], [-1.28, 1.79, 10.05], [-3.71, 5.38, 10.33], [-0.32, 0.6, 10.56], [-1.31, 2.97, 11.15], [-3.18, 4.76, 11.71], [-2.26, 3.58, 12.31], [-3.2, 2.4, 12.88], [-1.33, 4.19, 13.48], [-0.35, 1.19, 14.05], [-3.74, 1.79, 14.27], [-1.31, 0.0, 14.57], [-2.78, 0.6, 14.8], [-3.77, 2.98, 15.37], [-0.76, 4.78, 15.97], [-4.7, 3.59, 16.53], [-0.76, 2.4, 17.1], [-3.77, 4.19, 17.7], [-2.78, 1.19, 18.27], [-1.31, 1.79, 18.49], [-3.74, 0.0, 18.79], [-0.35, 0.6, 19.02], [-1.33, 2.98, 19.59], [-3.2, 4.78, 20.19], [-2.26, 3.59, 20.75], [-3.2, 2.4, 21.32], [-1.33, 4.19, 21.92], [-0.35, 1.19, 22.49], [-3.74, 1.79, 22.72], [-1.31, 0.01, 22.99], [-2.8, 0.58, 23.2], [-3.81, 2.91, 23.91], [-0.74, 4.79, 24.36], [-4.88, 3.43, 25.03], [-0.95, 2.22, 25.08], [-4.17, 3.92, 26.42], [-2.36, 0.43, 26.39], [-1.32, 1.65, 26.55], [-3.57, 5.19, 27.25], [-9.65, 1.06, 27.21], [-1.8, 2.83, 27.47], [-5.28, 4.51, 6.87], [-0.03, 3.75, 8.12], [-5.61, 2.42, 8.66], [-8.67, 4.2, 9.22], [-7.62, 1.18, 9.81], [-6.15, 1.79, 10.05], [-8.59, 5.38, 10.33], [-5.19, 0.6, 10.56], [-6.19, 2.97, 11.15], [-8.05, 4.76, 11.71], [-7.13, 3.58, 12.31], [-8.07, 2.4, 12.88], [-6.2, 4.19, 13.48], [-5.22, 1.19, 14.05], [-8.62, 1.79, 14.27], [-6.18, 0.0, 14.57], [-7.66, 0.6, 14.8], [-8.64, 2.98, 15.37], [-5.64, 4.78, 15.97], [-9.57, 3.59, 16.53], [-5.64, 2.4, 17.1], [-8.64, 4.19, 17.7], [-7.66, 1.19, 18.27], [-6.18, 1.79, 18.49], [-8.62, 0.0, 18.79], [-5.22, 0.6, 19.02], [-6.2, 2.98, 19.59], [-8.07, 4.78, 20.19], [-7.14, 3.59, 20.75], [-8.07, 2.4, 21.32], [-6.2, 4.19, 21.92], [-5.22, 1.19, 22.49], [-8.62, 1.79, 22.72], [-6.17, 5.37, 23.03], [-7.65, 0.6, 23.25], [-8.61, 3.0, 23.8], [-5.65, 4.71, 24.41], [-9.72, 3.49, 24.86], [-5.87, 2.19, 25.4], [-9.1, 3.89, 26.3], [-7.21, 0.16, 26.74], [-6.21, 1.45, 26.83], [-8.68, 5.11, 27.25], [-4.76, 0.92, 27.4], [-6.95, 2.49, 27.79], [-9.15, 0.27, 48.84], [-9.15, 2.09, 49.13], [-1.03, 2.78, 48.4], [-1.03, 4.77, 48.3], [-1.03, 0.1, 46.39], [-1.03, 2.07, 46.45], [-9.15, 2.76, 45.58], [-9.15, 4.76, 45.57], [-9.15, 0.08, 43.72], [-9.15, 2.08, 43.71], [-1.03, 2.78, 42.82], [-1.03, 4.77, 42.83], [-1.03, 0.08, 40.98], [-1.03, 2.08, 40.97], [-9.15, 2.78, 40.08], [-9.15, 4.77, 40.09], [-9.15, 0.08, 38.24], [-9.15, 2.08, 38.23], [-1.03, 2.78, 37.34], [-1.03, 4.77, 37.35], [-1.03, 0.08, 35.5], [-1.03, 2.08, 35.49], [-9.15, 2.78, 34.6], [-9.15, 4.77, 34.61], [-9.24, 0.07, 32.75], [-9.22, 2.04, 32.8], [-7.57, 2.76, 32.0], [-7.59, 4.72, 31.99], [-1.03, 0.06, 29.78], [-0.91, 2.0, 29.92], [-8.94, 2.54, 28.88], [-8.95, 4.62, 28.82], [-2.65, 0.27, 48.84], [-2.65, 2.09, 49.13], [-4.28, 2.78, 48.4], [-4.28, 4.77, 48.3], [-4.28, 0.1, 46.39], [-4.28, 2.07, 46.45], [-2.65, 2.76, 45.58], [-2.65, 4.76, 45.57], [-2.65, 0.08, 43.72], [-2.65, 2.08, 43.71], [-4.28, 2.78, 42.82], [-4.28, 4.77, 42.83], [-4.28, 0.08, 40.98], [-4.28, 2.08, 40.97], [-2.65, 2.78, 40.08], [-2.65, 4.77, 40.09], [-2.65, 0.08, 38.24], [-2.65, 2.08, 38.23], [-4.28, 2.78, 37.34], [-4.28, 4.77, 37.35], [-4.28, 0.08, 35.5], [-4.28, 2.08, 35.49], [-2.65, 2.78, 34.6], [-2.65, 4.77, 34.61], [-2.58, 0.09, 32.75], [-2.59, 2.08, 32.74], [-0.99, 2.72, 31.75], [-1.04, 4.74, 31.63], [-4.36, 0.18, 30.12], [-4.2, 2.15, 30.07], [-2.66, 2.73, 29.1], [-2.95, 4.9, 28.79], [-5.9, 0.27, 48.84], [-5.9, 2.09, 49.13], [-7.53, 2.78, 48.4], [-7.53, 4.77, 48.3], [-7.53, 0.1, 46.39], [-7.53, 2.07, 46.45], [-5.9, 2.76, 45.58], [-5.9, 4.76, 45.57], [-5.9, 0.08, 43.72], [-5.9, 2.08, 43.71], [-7.52, 2.78, 42.82], [-7.52, 4.77, 42.83], [-7.52, 0.08, 40.98], [-7.52, 2.08, 40.97], [-5.9, 2.78, 40.08], [-5.9, 4.77, 40.09], [-5.9, 0.08, 38.24], [-5.9, 2.08, 38.23], [-7.52, 2.78, 37.34], [-7.52, 4.77, 37.35], [-7.52, 0.08, 35.5], [-7.52, 2.08, 35.49], [-5.9, 2.78, 34.6], [-5.9, 4.77, 34.61], [-5.9, 0.07, 32.76], [-5.87, 2.07, 32.76], [-4.24, 2.82, 31.93], [-4.21, 4.8, 31.94], [-7.5, 0.05, 30.15], [-7.64, 1.97, 30.24], [-5.96, 2.82, 29.41], [-5.91, 4.7, 29.52]], "largest_force_eV_per_A": 0.046}, "notes_on_the_results": {"warnings": ["Alone, the slab of SiO₂ has rearranged, moving an atom of O by 2.5 Å. Its bare levels are that slab's, and the work is measured against it.", "The method joins the film to the table's slab again only where under 0.5 J/m² of work is left, so this joined cell is the search's own, and may not be the lowest. A lower one would have a higher work, and could have another line-up and dipole.", "The comparison with measurements had each search's own bare slabs and joined cell, so it doesn't test a work that is found this way."]}, "run_times": ["structure search with the learned potential PET-MAD and D3 (186 atoms): 595 s on 16 vCPUs (Intel Xeon).", "r²SCAN+rVV10 potentials and edges of a bulk crystal in our DFT code, 2 runs (4 to 9 atoms): 4 to 8 s each on 16 vCPUs (AMD EPYC).", "HSE06 band edges of a bulk crystal in our DFT code, 2 runs (4 to 9 atoms): 13 to 16 s each on 16 vCPUs (AMD EPYC, Intel Xeon).", "r²SCAN+rVV10 relaxation of a slab in our DFT code, 5 runs (90 to 186 atoms): 67 to 237 s each on 16 vCPUs (AMD EPYC, Intel Xeon).", "r²SCAN+rVV10 single point of a slab in our DFT code, 5 runs (90 to 186 atoms): 20 to 196 s each on 16 vCPUs (AMD EPYC, Intel Xeon).", "r²SCAN+rVV10 single point of the table's slab in our DFT code (90 atoms): 20 s on 16 vCPUs (AMD EPYC).", "HSE06 band edges of SiO₂, at listed points and over the zone, in our DFT code (9 atoms): 8 s on 16 vCPUs (AMD EPYC).", "HSE06 band edges of ZnO, at listed points and over the zone, in our DFT code (4 atoms): 9 s on 16 vCPUs (AMD EPYC)."]}